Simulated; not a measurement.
{"reaction": "WH2Cl4 + AlH3 → WH3Cl3 + AlH2Cl", "what": "Exchange of ligands in the gas: Cl on W changes places with H on the Al of AlH3.", "about": "One reaction of two uncharged molecules in the gas. The first is a precursor for atomic layer or chemical vapour deposition, a fragment of one or the product of its earlier exchanges, and the other a co-reactant, etchant, by-product or radical that it may meet. Such reactions run where doses overlap, and are only analogues of those on a surface. The reaction was listed by rule, so the same pair may react faster in another way, and its molecules may never have been made. Each is taken as a monomer, though some, such as BH3 and many of Al's, dimerise. Formulas show which atoms are joined, and no multiple bonds.", "method": {"program": "PySCF 2.15.1, in Gaussian basis sets with density fitting. Elements beyond Kr have scalar-relativistic core potentials, and lighter ones no relativity.", "search": "The learned potential OrbMol-v2 searched each molecule's shapes, conformers and spins. It sought the path from random guesses with the bonds half made, and by drawing the free molecules together, and followed each saddle down on both sides. Isomers of one complex are taken to interconvert freely.", "structures": "The lowest few forms of each molecule and the lowest path's saddles were relaxed in ωB97X-D3(BJ), in def2-TZVP with def2-SVP on C and H. So were that path's intermediates, and the reactants' complex and the deepest one where the potential binds them by over 34 kJ/mol, in one whole spin. That functional also gave the harmonic vibrations (by finite differences), the dipoles, the Mayer bond orders and the Hirshfeld charges, whose free atoms are spherical, spin-restricted Hartree–Fock ones. A structure that is marked as repeated is ωB97X-V's instead, as are its vibrations.", "energies": "Single points on those structures in def2-TZVPD, with no counterpoise correction. ωB97M-V is the main method, and each molecule has the spin that is lowest in it. Open shells are unrestricted, and so is a singlet saddle, pair's complex or molecule with a partly filled d shell, where ωB97X-D3(BJ) finds that lower. Those states were tested for stability only in that functional, from which the others start. The d⁰ molecules of Cr, Ru and Os were tested too, unless a doubt says otherwise, but are taken as open shells only where all four functionals prefer that by 8 kJ/mol or more, since exact exchange favours it. Other singlet molecules are restricted and untested. r²SCAN has no exact exchange, and usually puts barriers too low. Spin–orbit coupling is left out, but for the levels of free O, OH and halogen atoms, which are from separate first-order PBE0 runs in our DFT code.", "CCSD(T)": "On restricted Hartree–Fock orbitals with a frozen core, in def2-TZVPP, plus MP2's change on going to def2-QZVPP. It isn't extrapolated to a complete basis. Transition metals' outer s and p shells, and the d shells of Ga to Br and In to I, are correlated in these valence bases with no counterpoise correction, which overbinds their saddles and complexes (by up to 26 kJ/mol, or 39%, in a few tests in MP2).", "thermal_terms": "Ideal gases at 1 bar, of rigid rotors with unscaled harmonic vibrations, each in one conformer. The entropy of modes under about 100 cm⁻¹ is damped by Grimme's formula. All the methods share these terms.", "rates": "Transition-state theory from the free reactants over each saddle, with Eckart's tunnelling. That is in series with their meeting, as hard spheres 5 Å across, and with the products' parting, by detailed balance with such a meeting (or for a single product, with its falling apart at kT/h). They're forward rates, in the limit of high pressure, with any complex in a steady state. An error of 10 kJ/mol changes one eightfold at 300 °C. The shared entropies' error can be tenfold too, and isn't in the spread."}, "known_errors": ["Against measurements on small molecules, ωB97M-V missed three of our five marks. Its reaction enthalpies are off by 7 kJ/mol on average (8%) in 27 cases with no transition metal, which passed, and by 20 (24%) in 14 with one, which missed. Its 16 rates of abstraction are off threefold on average, which passed. Its 12 other rates are off twentyfold, and their changes between like cases by 106%, which missed. The worst are its only two of transition metals: Ti(NMe2)4 with NH3 is ten million times too slow, for no known reason, and Fe(CO)4 with H2, which changes spin, 20,000 times too fast. Its 20 activation energies are off by 7 kJ/mol (42%), which missed. In that order CCSD(T), which lacks that Ti case, is off by 6%, 16%, elevenfold, eightfold and 21%. Four more cases have no calculated rate. Nearly all the rates are of silanes and germanes, and none is of Mo, W, Ru, Rh or Ir, nor of an exchange between centres, a silylation, an addition to an oxo or a transfer of O.", "In 47 random cases with a rate, most of them small, a separate search from other random starts gave one over ten times higher in 1 (2%), by 300,000 times, and over ten times lower in 2.", "DFT refines only the potential's lowest saddle for a stage, unless that fails. "], "molecules": {"WH2Cl4": {"spin": "singlet", "reacting_bonds": ["W–Cl 2.29 Å, order 1.09"], "charges_e": ["W +0.48"], "dipole_D": 0.08, "symmetry_number": 2}, "AlH3": {"spin": "singlet", "reacting_bonds": ["Al–H 1.59 Å, order 0.95"], "charges_e": ["Al +0.49"], "dipole_D": 0.0, "symmetry_number": 6}, "WH3Cl3": {"search": "This form is from a further search, which made its ligands change places. It's 38 kJ/mol under the first search's in ωB97M-V, from which the path was sought.", "spin": "singlet", "reacting_bonds": ["W–H 1.66 Å, order 0.89"], "charges_e": ["W +0.44"], "dipole_D": 0.54, "symmetry_number": 3}, "AlH2Cl": {"spin": "singlet", "reacting_bonds": ["Al–Cl 2.10 Å, order 1.18"], "charges_e": ["Al +0.52"], "dipole_D": 1.3, "symmetry_number": 2}}, "reaction_enthalpy_at_298_K_kJ_mol": {"ωB97M-V": -131.3, "PW6B95-D3(BJ)": -116.5, "PBE0-D3(BJ)": -122.5, "r²SCAN-D4": -113.0, "CCSD(T)": -124.6, "range": "18.3 kJ/mol, 15% of their mean size", "signs": "agree"}, "of_which_zero_point_kJ_mol": 8.4, "reaction_entropy_at_298_K_J_mol_K": 11.1, "ωB97M-V_reaction_free_energy_at_1_bar_kJ_mol": {"100 °C": -135.6, "200 °C": -136.8, "300 °C": -137.9, "400 °C": -139.1}, "paths": [{"whole_spin": "singlet", "tries": 64, "path": "The lowest found. A lower one may exist.", "stages": [{"repeated": "So it was repeated in ωB97X-V, which gave any structure and vibrations here.", "no_barrier": "On the potential the free reactants can fall together into the products' complex with no barrier. ωB97X-V single points at 20 places on that approach, from -4 to -200 kJ/mol over those molecules in their lowest spins (with the zero of the first run), show none over 4 kJ/mol, though one between two of them wouldn't show, and that functional and basis tend to bind more than ωB97M-V does."}], "lowest_complexes_found": [{"what": "the products' complex", "enthalpy_over_the_free_reactants_at_298_K_kJ_mol": {"ωB97M-V": -241.4, "PW6B95-D3(BJ)": -231.6, "PBE0-D3(BJ)": -234.5, "r²SCAN-D4": -224.2, "range": "17.2 kJ/mol, 7% of their mean size", "signs": "agree"}, "entropy_at_298_K_J_mol_K": -143.0, "parting": ["W–Cl 4.20 Å, order 0.00", "Al–H 3.58 Å, order 0.00"], "forming": ["W–H 1.68 Å, order 0.86", "Al–Cl 2.09 Å, order 1.18"], "other_bonds_between_the_two": ["W–Al 2.95 Å, order 0.28", "W–H 1.75 Å, order 0.58", "Cl–Al 2.18 Å, order 0.83"], "charge_on_the_first_reactants_atoms_e": -0.15}, {"what": "the reactants' complex", "enthalpy_over_the_free_reactants_at_298_K_kJ_mol": {"ωB97M-V": -108.4, "PW6B95-D3(BJ)": -118.0, "PBE0-D3(BJ)": -120.4, "r²SCAN-D4": -113.5, "range": "12.0 kJ/mol, 10% of their mean size", "signs": "agree"}, "entropy_at_298_K_J_mol_K": -156.2, "parting": ["W–Cl 2.29 Å, order 1.17", "Al–H 1.76 Å, order 0.31"], "forming": ["W–H 1.76 Å, order 0.59", "Al–Cl 3.43 Å, order 0.00"], "other_bonds_between_the_two": ["W–Al 2.76 Å, order 0.44", "H–Al 1.76 Å, order 0.31"], "charge_on_the_first_reactants_atoms_e": -0.09}]}], "rates": {"no_saddle": "The methods enter only by the reaction's free energy, so their agreement says nothing of the rate's error.", "°C": [100, 200, 300, 400], "log10_rate_constant_cm3_per_molecule_and_s": {"hard spheres": [-9.4, -9.3, -9.3, -9.2]}, "ωB97M-V_log10_chance_per_collision": [0.0, 0.0, 0.0, 0.0], "ωB97M-V_limited_at_300_°C_by": "the reactants' meeting, so this is only a ceiling, and the need to line up can make the real rate far lower"}, "run_times": ["search over shapes, conformers and spins, with the learned potential OrbMol-v2, 4 runs (4 to 7 atoms): 13 to 27 s each on 4 vCPUs (AMD EPYC, Intel Xeon).", "ωB97X-D3(BJ) relaxations and vibrations, and single points in four functionals, in PySCF, 5 runs (7 atoms): 278 to 476 s each on 8 vCPUs (AMD EPYC, Intel Xeon).", "search for forms with the ligands in other places, with the learned potential OrbMol-v2, 3 runs (7 atoms): 19 to 40 s each on 4 vCPUs (AMD EPYC, Intel Xeon).", "ωB97X-D3(BJ) relaxations and vibrations, and single points in four functionals, in PySCF, 2 runs (4 atoms): 15 to 25 s each on 4 vCPUs (AMD EPYC).", "search for a reaction's path, with the learned potential OrbMol-v2 (11 atoms): 172 s on 16 vCPUs (AMD EPYC).", "ωB97X-D3(BJ) single points along a path, and a saddle search from its top, in PySCF (11 atoms): 3,776 s on 8 vCPUs (Intel Xeon).", "ωB97X-V single points along a path, in PySCF (11 atoms): 615 s on 32 vCPUs (Intel Xeon).", "ωB97X-D3(BJ) relaxation of a complex, its vibrations, and single points in four functionals, in PySCF, 2 runs (11 atoms): 987 to 1,369 s each on 8 vCPUs (AMD EPYC, Intel Xeon).", "CCSD(T) in a triple-zeta basis, and MP2 in that and a quadruple-zeta one, in PySCF, 2 runs (7 atoms): 504 to 568 s each on 8 vCPUs (AMD EPYC).", "CCSD(T) in a triple-zeta basis, and MP2 in that and a quadruple-zeta one, in PySCF, 2 runs (4 atoms): 7 to 17 s each on 4 vCPUs (AMD EPYC)."]}